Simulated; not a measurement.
{"formula": "Ti2V2Al", "space_group": "I4/mmm", "property": "magnetic ground state among collinear orders", "method": {"name": "r²SCAN", "program": "dft", "known_error": "On metals of V to Ni other than oxides and halides in our tests, it told rightly whether a magnet has a net moment or is an antiferromagnet in 82 of 96, made strong magnets' net moments 14% too large on average, and gave moments to 13 of 22 that have no magnetic order. Its competing phases and elements may have used any of our builds. Put on one zero, their energies agreed within 0.13 meV per atom in nine of ten, but about one magnetic run in fifty ended in another state."}, "notes": ["The moments are spins alone, and a site's is that within a sphere whose radius is about 0.4 of its atom's shortest bond.", "Plain r²SCAN's moments in the antiferromagnetic metals that we tested were about right where the measured ones are large, but 1 to 2 μB too high where those are about 2 μB or less. Plain r²SCAN also gives moments, small or large, to many metals that have no magnetic order."], "caution": "Some of these results are doubtful; see the notes after them.", "structure": {"cell": {"a": 3.144, "c": 15.578}, "sites": [["Ti", "4e", 0, 0, 0.3928], ["V", "4e", 0, 0, 0.2052], ["Al", "2a", 0, 0, 0]], "relaxed_in": "r²SCAN", "starting_structure": "a guess, made by putting other elements into another crystal's structure, and relaxing or resizing it with learned potentials"}, "values": {"magnetic_order": "antiferromagnetic", "kind_of_order_is_decided_in_this_method": true, "net_moment_μB_per_formula_unit": 0.0, "site_moments_μB": {"Ti": [0.27, -0.27], "V": [1.1, -1.1]}, "list_of_orders": [{"order": "the ground state's order (spins opposed in half of the V–V pairs at 2.57 Å and all at 6.51 Å)", "energy_meV_per_magnetic_atom": -8.4}, {"order": "spins opposed in half of the V–V pairs at 2.57 Å and none at 6.51 Å (0.8 μB on V)", "energy_meV_per_magnetic_atom": -6.8}, {"order": "spins opposed in all of the V–V pairs at 2.57 Å and all at 6.51 Å (0.5 μB on V)", "energy_meV_per_magnetic_atom": -3.5}, {"order": "spins opposed in all of the V–V pairs at 2.57 Å and none at 6.51 Å (0.4 μB on V)", "energy_meV_per_magnetic_atom": -0.4}, {"order": "no moments", "energy_meV_per_magnetic_atom": 0}]}, "ground_state": {"method": "r²SCAN", "program": "dft", "energy_above_hull_meV_per_atom": 40}, "notes_on_the_results": {"notes": ["By their coarse meshes of k-points, the list's energies can be several meV off.", "Spins are opposed in half of the V–V pairs at 2.62 Å and in all at 3.14 Å.", "This is the lowest state found from 19 collinear starts. The list's distances and energies, per V, are from rougher runs with fewer k-points, on the structure relaxed from parallel spins. With the two compared states relaxed and with the full k-points, this state lies 21 meV per V below the state without moments.", "In its magnetic order, a distortion strains the crystal by up to 1.0%, which is averaged out in the structure that is given."]}}